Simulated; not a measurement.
{"series": "Local modes of W_Hf–O_i in Hf₀.₅Zr₀.₅O₂ in hafnia's polar orthorhombic form, with Hf and Zr in alternate (001) planes, by charge", "what_changes": "the charge", "about": "These values are gathered from the members' own records, and the series may have further members that aren't given here. A pair of members is compared in the methods that have both. The methods disagree on it if two put it in opposite orders, each by more than any stated margin, and it's otherwise too close to tell if one is within that margin. Signs are counted likewise. A percentage is null where the mean size is within the margin. Agreement between methods doesn't show that they're right.", "quantities": [{"quantity": "the harmonic wavenumber of the highest local vibrational mode of the defect's light atoms and their neighbours, in cm⁻¹", "methods_and_checks": ["Plane-wave PAW DFT in VASP, by finite displacements, in cells of 64 to 224 sites. Each method relaxes the defect itself, on one fixed lattice. A mode counts as local only outside the host's phonon bands, so a defect with none may still vibrate faster than one whose mode lies in a gap between them. Another method's value is for the mode that is highest in r²SCAN, though it may not be that method's own highest. It's r²SCAN's value times their ratio, which may be from a smaller cell or fewer k-points. A small v is a vacancy. For modes of heavier atoms, r²SCAN passed a check against 45 measured lines in semiconductors, with none in an oxide. It found no mode for one. Its harmonic values of the rest were 2.0% off on average and 9% at worst, and its changes between defects in one host were 8% off, with the right sign in 269 of the 270 that were over 3%. HSE06 was about 2% off, and PBEsol and RPBE 3 to 4% too low."], "members": [{"member": "-1", "note": "In r²SCAN it lies 2% above the host's phonon bands, but so near them that the longest longitudinal optical waves, which the cell lacks, may reach it. The light atom with the largest share is O (21%), which is nearest to W at 1.99 Å and Hf at 2.12 Å. The defect has another mode, which lies higher and above the bands, but has no value here.", "r²SCAN": 799.0, "HSE06": 804.0, "PBEsol": 774.0, "RPBE": 784.0}, {"member": "0", "note": "In r²SCAN it lies 8% above the host's phonon bands. The light atom with the largest share is O (35%), which is nearest to W at 1.82 Å and O at 2.28 Å.", "r²SCAN": 848.0, "HSE06": 858.0, "PBEsol": 823.0, "RPBE": 832.0}, {"member": "+2", "note": "In r²SCAN it lies 23% above the host's phonon bands. The light atom with the largest share is O (41%), which is nearest to O at 1.44 Å and Zr at 2.12 Å.", "r²SCAN": 960.0, "HSE06": 1065.0, "PBEsol": 926.0, "RPBE": 913.0}], "agreement": {"margin": 10.0, "all methods": {"on_each_member's_sign": {"agree": 3, "disagree": 0}, "on_each_pair's_order": {"agree": 3, "disagree": 0}}, "HSE06 against r²SCAN": {"on_each_member's_sign": {"agree": 3, "disagree": 0}, "on_each_pair's_order": {"agree": 3, "disagree": 0}, "mean_difference": 40.0, "mean_absolute_difference_as_percent_of_the_mean_size": 4.6, "mean_absolute_difference_in_changes_between_members_as_percent_of_their_mean_size": 62.1}, "PBEsol against r²SCAN": {"on_each_member's_sign": {"agree": 3, "disagree": 0}, "on_each_pair's_order": {"agree": 3, "disagree": 0}, "mean_difference": -28.0, "mean_absolute_difference_as_percent_of_the_mean_size": 3.2, "mean_absolute_difference_in_changes_between_members_as_percent_of_their_mean_size": 5.6}, "RPBE against r²SCAN": {"on_each_member's_sign": {"agree": 3, "disagree": 0}, "on_each_pair's_order": {"agree": 3, "disagree": 0}, "mean_difference": -26.0, "mean_absolute_difference_as_percent_of_the_mean_size": 3.0, "mean_absolute_difference_in_changes_between_members_as_percent_of_their_mean_size": 19.9}}}]}